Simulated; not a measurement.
{"formula": "BiCrPoO6", "space_group": "P-31c", "property": "band gap", "method": {"name": "HSE06, without phonons or spin–orbit coupling, but for the values that name the coupling", "program": "dft", "known_error": "In our tests on 44 magnetic insulators of 3d metals, HSE06 missed the measured gap, mostly an edge of absorption, by 0.7 eV on average, and was usually too wide."}, "notes": ["Whether the gap is direct is judged in the zone of the magnetic cell, which is twice as large as the crystal's primitive cell and folds its bands.", "HSE06 can hold up moments and open a false gap in a compound that is really a metal, as many with one d electron or a mixed valence are.", "That is with the moments along c, and is only an estimate, since a magnet's band edges may be other states in the two methods.", "The remaining notes are on the crystal's structure and ground state.", "Nearly all the compounds of Po from which the hull is built are copies of like elements' compounds, so a missing competing phase is likelier than usual.", "r²SCAN can choose the wrong magnetic order, or give one to a crystal that really has none."], "caution": "The crystal's structure or ground state is in some doubt; see the notes after the results.", "values": {"band_gap_eV": 1.45, "gap_type": "indirect, but nearly direct", "least_direct_gap_eV": 1.48, "band_gap_with_spin_orbit_eV": 1.44}, "structure": {"cell": {"a": 5.32, "c": 9.877}, "sites": [["Bi", "2b", 0, 0, 0], ["Cr", "2c", "1/3", "2/3", 0.25], ["Po", "2d", "2/3", "1/3", 0.25], ["O", "12i", -0.0209, 0.3531, 0.6392]], "relaxed_in": "r²SCAN", "starting_structure": "a guess, made by putting other elements into another crystal's structure, with its cell estimated from like compounds, by learned potentials and a fit to DFT's volumes"}, "ground_state": {"method": "r²SCAN", "program": "dft", "energy_above_hull_meV_per_atom": 146, "band_gap_eV": 0.46, "band_gap_with_spin_orbit_eV": 0.45, "magnetic_order": "antiferromagnetic"}, "notes_on_the_results": {"notes": ["The gap with spin–orbit coupling is HSE06's, less the 0.01 eV that the coupling takes from the gap in r²SCAN on this structure.", "The coupling changes the ground state's gap by at most a third, and on average narrows its direct gaps by under a third of the least one, so the bands are taken not to be inverted by it.", "The remaining notes are on the crystal's structure and ground state.", "A non-collinear magnetic order, of which none was calculated, is likely to be lower.", "In its magnetic order, a distortion shifts atoms by up to 0.01 Å, which is averaged out in the structure that is given.", "The ground state's band edges weren't searched for again with spin–orbit coupling, so its gap with that may be too wide."]}, "run_times": {"this_property": ["HSE06 single point with band energies (36 atoms, 16 k-points, bands at 4 k-points, spin-polarised): 1.8 min on 32 vCPUs (Intel Xeon)."]}}